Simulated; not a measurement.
{"series": "Adsorption of CO on metals with adsorbed O", "what_changes": "the metal, with its usual cover of O", "about": "These values are gathered from the members' own records, and the series may have further members that aren't given here. A pair of members is compared in the methods that have both. The methods disagree on it if two put it in opposite orders, each by more than any stated margin, and it's otherwise too close to tell if one is within that margin. Signs are counted likewise. A percentage is null where the mean size is within the margin. Agreement between methods doesn't show that they're right.", "quantities": [{"quantity": "adsorption energy, in eV", "methods_and_checks": ["Plane-wave PAW DFT, with one adsorbate in a periodic slab's cell. A learned potential proposed the poses, r²SCAN+rVV10 relaxed the best, and the other functionals took its lowest structure, which they relaxed again on metals and left as it was elsewhere, so another form may be lower in them. Each value is for the lowest structure found in which the adsorbate stays whole, counted from the clean slab and the free adsorbate, and is negative for binding. A member that reacted in every start, or in effect in its lowest structure, is missing. Reactions weren't searched for and no barrier was calculated, so a member with no remark on a lower product may be only metastable too. Members can also differ in their cell, as each one's coverage shows, and unlike surfaces in their slab's thickness and in how fully they're ended."], "members": [{"member": "Mo(110), with half a layer of O in threefold hollows (2×1)", "note": "0.9 per nm²; C bonded to the surface's Mo at 2.01 Å; its class is unchecked against measurements", "r²SCAN+rVV10": -1.37, "rev-vdW-DF2": -1.27, "vdW-DF2": -0.83, "RPBE": -0.84}, {"member": "Ru(0001), with a quarter layer of O in hcp hollows (2×2)", "note": "1.0 per nm²; C bonded to the surface's Ru at 1.89 Å; its class is unchecked against measurements", "r²SCAN+rVV10": -2.19, "rev-vdW-DF2": -2.02, "vdW-DF2": -1.51, "RPBE": -1.58}, {"member": "W(110), with half a layer of O in threefold hollows (2×1)", "note": "0.9 per nm²; C bonded to the surface's W at 2.01 Å; its class is unchecked against measurements", "r²SCAN+rVV10": -1.49, "rev-vdW-DF2": -1.37, "vdW-DF2": -0.91, "RPBE": -0.97}, {"member": "Ir(111), with a quarter layer of O in fcc hollows (2×2)", "note": "1.0 per nm²; C bonded to the surface's Ir at 1.84 Å; its class is unchecked against measurements", "r²SCAN+rVV10": -2.39, "rev-vdW-DF2": -2.16, "vdW-DF2": -1.65, "RPBE": -1.75}, {"member": "Pt(111), with a quarter layer of O in fcc hollows (2×2)", "note": "0.9 per nm²; C bonded to the surface's O at 1.28 Å, with 2 Pt–O bonds of the slab opened, in effect bent CO2, with one of the surface's O; the search also met a lower product of a reaction, at -2.23 eV in r²SCAN+rVV10; its class is unchecked against measurements; its own record has a doubt", "r²SCAN+rVV10": -1.84, "rev-vdW-DF2": -1.72, "RPBE": -1.36}], "agreement": {"margin": 0.05, "all methods": {"on_each_member's_sign": {"agree": 5, "disagree": 0}, "on_each_pair's_order": {"agree": 10, "disagree": 0}}, "rev-vdW-DF2 against r²SCAN+rVV10": {"on_each_member's_sign": {"agree": 5, "disagree": 0}, "on_each_pair's_order": {"agree": 10, "disagree": 0}, "mean_difference": 0.148, "mean_absolute_difference_as_percent_of_the_mean_size": 8.0, "mean_absolute_difference_in_changes_between_members_as_percent_of_their_mean_size": 11.3}, "RPBE against r²SCAN+rVV10": {"on_each_member's_sign": {"agree": 5, "disagree": 0}, "on_each_pair's_order": {"agree": 10, "disagree": 0}, "mean_difference": 0.556, "mean_absolute_difference_as_percent_of_the_mean_size": 30.0, "mean_absolute_difference_in_changes_between_members_as_percent_of_their_mean_size": 15.0}, "vdW-DF2 against r²SCAN+rVV10": {"on_each_member's_sign": {"agree": 4, "disagree": 0}, "on_each_pair's_order": {"agree": 6, "disagree": 0}, "mean_difference": 0.635, "mean_absolute_difference_as_percent_of_the_mean_size": 34.1, "mean_absolute_difference_in_changes_between_members_as_percent_of_their_mean_size": 18.6}}}]}